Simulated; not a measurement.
{"series": "The slip by 1/2[1 -1 0] on (1 1 1), in the shuffle set in diamond-cubic crystals", "what_changes": "the crystal", "about": "These values are gathered from the members' own records, and the series may have further members that aren't given here. A pair of members is compared in the methods that have both. The methods disagree on it if two put it in opposite orders, each by more than any stated margin, and it's otherwise too close to tell if one is within that margin. Signs are counted likewise. A percentage is null where the mean size is within the margin. Agreement between methods doesn't show that they're right.", "quantities": [{"quantity": "the highest energy on the straight path, in mJ/m²", "methods_and_checks": ["r²SCAN relaxed a member in the DFT code, with plane waves and PAW, and any other functional is a single point on that structure, scaled to its own volume but for HSE06 and TASK. The energy of slip hasn't been checked against measurements."], "members": [{"member": "C", "r2SCAN": 9131.0, "HSE06": 10067.0, "PBEsol": 9700.0, "LDA": 10034.0}, {"member": "Si", "note": "In HSE06 the DFT code warned of small_band_overlap. That is a numerical caution on a cell with little or no gap, and not a finding.", "r2SCAN": 1842.0, "HSE06": 1927.0, "PBEsol": 1479.0, "LDA": 1512.0}, {"member": "Ge", "note": "In HSE06 the DFT code warned of gap_may_close. That is a numerical caution on a cell with little or no gap, and not a finding.", "r2SCAN": 1513.0, "HSE06": 1602.0, "PBEsol": 1204.0, "LDA": 1249.0}], "agreement": {"margin": 5.0, "all methods": {"on_each_member's_sign": {"agree": 3, "disagree": 0}, "on_each_pair's_order": {"agree": 3, "disagree": 0}}, "HSE06 against r2SCAN": {"on_each_member's_sign": {"agree": 3, "disagree": 0}, "on_each_pair's_order": {"agree": 3, "disagree": 0}, "mean_difference": 370.0, "mean_absolute_difference_as_percent_of_the_mean_size": 8.9, "mean_absolute_difference_in_changes_between_members_as_percent_of_their_mean_size": 11.2}, "PBEsol against r2SCAN": {"on_each_member's_sign": {"agree": 3, "disagree": 0}, "on_each_pair's_order": {"agree": 3, "disagree": 0}, "mean_difference": -34.3, "mean_absolute_difference_as_percent_of_the_mean_size": 9.9, "mean_absolute_difference_in_changes_between_members_as_percent_of_their_mean_size": 12.2}, "LDA against r2SCAN": {"on_each_member's_sign": {"agree": 3, "disagree": 0}, "on_each_pair's_order": {"agree": 3, "disagree": 0}, "mean_difference": 103.0, "mean_absolute_difference_as_percent_of_the_mean_size": 12.0, "mean_absolute_difference_in_changes_between_members_as_percent_of_their_mean_size": 16.2}}}, {"quantity": "the highest energy on the path that relaxes sideways, in mJ/m²", "methods_and_checks": ["r²SCAN relaxed a member in the DFT code, with plane waves and PAW, and any other functional is a single point on that structure, scaled to its own volume but for HSE06 and TASK. The energy of slip hasn't been checked against measurements."], "members": [{"member": "C", "r2SCAN": 8866.0, "HSE06": 9768.0, "PBEsol": 8932.0, "LDA": 9216.0}, {"member": "Si", "note": "In HSE06 the DFT code warned of small_band_overlap. That is a numerical caution on a cell with little or no gap, and not a finding.", "r2SCAN": 1771.0, "HSE06": 1855.0, "PBEsol": 1405.0, "LDA": 1436.0}, {"member": "Ge", "note": "In HSE06 the DFT code warned of gap_may_close. That is a numerical caution on a cell with little or no gap, and not a finding.", "r2SCAN": 1437.0, "HSE06": 1527.0, "PBEsol": 1122.0, "LDA": 1160.0}], "agreement": {"margin": 5.0, "all methods": {"on_each_member's_sign": {"agree": 3, "disagree": 0}, "on_each_pair's_order": {"agree": 3, "disagree": 0}}, "HSE06 against r2SCAN": {"on_each_member's_sign": {"agree": 3, "disagree": 0}, "on_each_pair's_order": {"agree": 3, "disagree": 0}, "mean_difference": 359.0, "mean_absolute_difference_as_percent_of_the_mean_size": 8.9, "mean_absolute_difference_in_changes_between_members_as_percent_of_their_mean_size": 11.0}, "PBEsol against r2SCAN": {"on_each_member's_sign": {"agree": 3, "disagree": 0}, "on_each_pair's_order": {"agree": 3, "disagree": 0}, "mean_difference": -205.0, "mean_absolute_difference_as_percent_of_the_mean_size": 6.2, "mean_absolute_difference_in_changes_between_members_as_percent_of_their_mean_size": 5.8}, "LDA against r2SCAN": {"on_each_member's_sign": {"agree": 3, "disagree": 0}, "on_each_pair's_order": {"agree": 3, "disagree": 0}, "mean_difference": -87.3, "mean_absolute_difference_as_percent_of_the_mean_size": 8.0, "mean_absolute_difference_in_changes_between_members_as_percent_of_their_mean_size": 9.2}}}]}